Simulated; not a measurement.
{"film": "amorphous Ga–Zn oxide (Ga:Zn = 5:1)", "defect": "one added F", "series": "Added F atoms in amorphous Ga–Zn oxide (Ga:Zn = 5:1), from site to site", "method": "Plane-wave PAW DFT in our DFT code, at the one k-point (¼, ¼, ¼) and at the film's own fixed lattice. r²SCAN found the structures, with the middle of a smooth cutoff at 330 eV in the searches and then at 540 eV. HSE06, DD-PBE0 and HISS are single points at those structures, at 510 eV. DD-PBE0 has 1/ε∞ = 0.309 of exact exchange, by the film's calculated ε∞, and HISS is a double range-separated hybrid. An even number of electrons was relaxed without spin, and then tested for a lower magnetic state in r²SCAN, but not in the hybrids. \"HSE06, relaxed\" is no single point, but has each structure converged again in HSE06. At each charge DFT relaxed starting structures about the site. Where a first round of those gave a form of the wanted sort, with an even number of electrons, a learned potential proposed more. The lowest form of that sort was taken, which needn't be the lowest in the cell. Where hops were searched, it then settled, step by step, into any lower minimum that it reaches with its charge kept, either over less than 0.2 eV or, if that minimum is no hop away, by a way no higher than its lowest hop. The film wasn't annealed about it. Only the ion F⁻ was searched, between the film's atoms or in the place of an O that it pushes out. The first starts lay within about 3.5 Å of the chosen O, and were followed wherever they relaxed to. A hop moves the defect by over 1.5 Å, or changes which anions are bonded to each other. It keeps its charge all the way, and in r²SCAN has a barrier back of at least 0.15 eV. Ways on which the charge leaves for a band weren't aimed at, and don't count. A move of under 2.5 Å counts only if the ion both loses a metal and gains one. Changing places with an O was hardly searched. A hop may only cross the void that it's in, and leaving that can take several times as much, so the lowest doesn't show how mobile it is. A hop's barrier is r²SCAN's highest saddle over the start, with no zero-point energy or correction for images. Where it has several, those within 0.1 eV of that one were tested too, and some lower ones, as where its prefactor is large. Its rate adds the waiting time over any of them that lengthens the wait by a quarter or more in some method. An untested one may still be the slowest. A rate is along that one way, and counts no time in any minimum but the start. A hop's end may fall further. A single hop may be undone, so these aren't the activation energies of diffusion. Climbing-image nudged elastic bands (NEBs) ran towards the likeliest neighbouring minima. A saddle was sought at each hump, and any that converged was relaxed down both sides, until saddles, or NEBs with no hump, joined the two ends, or a few rounds had run. The lowest hops found are given, with each sort of end in turn. Rates are from harmonic transition-state theory with quantum modes and no thermal expansion, times Skodje and Truhlar's tunnelling factor for a parabolic barrier. A prefactor is one saddle's rate divided by exp(−barrier/kT), so it includes the zero-point energy, which the barrier leaves out. Every method's rate has r²SCAN's prefactor, in which any other mode within 15 cm⁻¹ of zero counts as 15. The modes are the whole cell's, at the lower cutoff. Structures and charges are r²SCAN's. A way that was still unjoined after a few rounds of NEBs was dropped, unless those put it under every joined hop, in which case more were run. In, Ga and Zn count as bonded to O, F or N within 2.65, 2.35 and 2.5 Å, and to Cl within 0.35 more. Two anions are bonded within 2.1 Å, or 2.3 with Cl. A metal's count of O leaves out an added O₂. Its bond to O is broken or made if it passes that length by 0.15 Å on both sides.", "film's_making": "The film is modelled by 8 cubic, periodic and stoichiometric cells of 174 atoms, with no surface and no hydrogen of their own. A learned potential cooled each from a melt, at 10 K/ps from 1,900 to 700 K, at no pressure. r²SCAN relaxed the cells to zero pressure, though a cube keeps a shear stress of about 1 GPa, and aged them: it put a vacancy (neutral, and +2) or a proton at each O, or a hydride beside each metal atom, relaxed, undid that and relaxed again, and kept any form that was over 0.04 eV lower with no O–O or metal–metal bond. A wider search can still find lower ones. A sputtered or ALD film isn't made so, and its structure may differ.", "known_errors": "At 14 sites of seven such defects in two compositions, r²SCAN's search was repeated with about twice the starts and paths. Two, of F and Cl in an O's place, found lower starts and hadn't ended. Of the others' 14 lowest barriers, eight stayed within 0.05 eV, and six fell, by 3 to 23%, so a lower hop is often missed. Converged again in cells four times as large, in r²SCAN at the lower cutoff, 13 barriers moved by 0.06 eV (root mean square; 4% of their mean), and one of them by about 20%. Another, which moves 26 atoms, didn't converge there. At the same structures, 94 r²SCAN barriers, none of them O₂'s, differed in VASP by 0.05 eV (root mean square; 4% of their mean), and the oxide ion's by 9%. Against the RPA at the same structures, 131 barriers of F, Cl, N₂ and the oxide ion differed by 8% in r²SCAN, 4% in HSE06, 5% in DD-PBE0 and 14% in HISS (root mean squares, over their mean of 1.3 eV). These defects' prefactors weren't tested, and nor was the harmonic approximation.", "lab_check": "We know of no measured barrier or rate that is surely this defect's, so these values are unchecked.", "cell": {"atoms": "Ga60 Zn12 O102", "side_Å": 12.8, "film's_density_g/cm³": 5.2}, "site": "cell 8, site 132, an O that was chosen at random, apart from its cell's others", "charges": [{"charge": "−1", "start": {"it_is": "a fluoride ion", "its_anions": [{"atom": "F", "its_metals_(and_how_many_O_each_has)": "Ga at 1.96 Å (4 O), Zn at 2.23 Å (4 O)", "Bader_charge_e": -0.81}]}, "search": "42 relaxations at neighbouring places, 54 NEBs and 59 saddles, some of which may be the same", "hops": [{"hop": "F moves to another place", "its_move_Å": 3.97, "its_metals": {"kept": "Zn", "lost": "Ga", "gained": "Zn"}, "saddles_on_the_way": 2, "film's_change": {"furthest_move": "F by 3.97 Å", "move_over_0.5_Å": "1 F, 1 Ga and 4 O", "bonds_broken": "2 Ga–O and 1 Zn–O", "bonds_made": "1 Ga–O and 1 Zn–O"}, "saddle": {"its_unstable_mode_moves_most": "F", "its_anions": [{"atom": "F", "its_metals_(and_how_many_O_each_has)": "Zn at 1.85 Å (3 O)", "Bader_charge_e": -0.78}], "atoms_within_3.5_Å_of_the_moving_F_xyz": "F 0.00 0.00 0.00; Zn -1.02 1.05 1.13; Ga -1.57 -0.52 -1.73; O 0.22 -1.19 -2.11; O -2.13 -1.30 -0.13; O 1.39 1.68 -1.41; Zn -1.06 -2.05 1.30; O -1.03 -0.47 2.55; O 0.30 2.37 1.50; Ga 1.05 0.42 -2.70; Ga 1.10 -2.45 -1.22; O 0.32 -3.09 0.32; O 2.58 -1.95 -0.18; O -0.93 0.68 -3.17; O 2.15 0.48 2.68", "imaginary_wavenumber_cm⁻¹": 149}, "end": {"it_is": "a fluoride ion", "its_anions": [{"atom": "F", "its_metals_(and_how_many_O_each_has)": "Zn at 2.02 Å (4 O), Zn at 2.33 Å (5 O)", "Bader_charge_e": -0.82}]}, "end_over_the_start_eV": {"r²SCAN": 0.88, "HSE06": 0.81, "DD-PBE0": 0.74, "HISS": 0.68, "HSE06, relaxed": 0.8}, "barrier_eV": {"r²SCAN": 1.68, "HSE06": 1.61, "DD-PBE0": 1.57, "HISS": 1.55, "HSE06, relaxed": 1.61}, "barrier's_range_across_methods": {"eV": 0.13, "percent_of_their_mean": 8}, "repeats": [{"method": "r²SCAN in VASP 6.6.1, with its usual PAW potentials (In_d, Ga_d, Zn, O and F), at 600 eV and at the same k-point and structures. Where a filled level lies within 0.5 eV of the conduction edge, the lower of a singlet and a triplet is taken. A charged cell's PBEsol start warns of BRMIX, as it begins from neutral atoms.", "barrier_eV": 1.79}], "zero-point_change_eV": 0.06, "rates": {"100 °C": {"prefactor_THz": 0.35, "log10_of_the_rate_per_second": {"r²SCAN": -11.1, "HSE06": -10.2, "DD-PBE0": -9.6, "HISS": -9.4, "HSE06, relaxed": -10.2}, "range_in_decades": 1.8}, "250 °C": {"prefactor_THz": 0.47, "log10_of_the_rate_per_second": {"r²SCAN": -4.5, "HSE06": -3.8, "DD-PBE0": -3.4, "HISS": -3.2, "HSE06, relaxed": -3.8}, "range_in_decades": 1.3}, "400 °C": {"prefactor_THz": 0.54, "log10_of_the_rate_per_second": {"r²SCAN": -0.8, "HSE06": -0.3, "DD-PBE0": 0.0, "HISS": 0.1, "HSE06, relaxed": -0.3}, "range_in_decades": 1.0}}}, {"hop": "F moves to another place", "its_move_Å": 2.8, "its_metals": {"kept": "Zn", "lost": "Ga", "gained": "Ga2"}, "saddles_on_the_way": 2, "at_the_highest": "a rearrangement on the way", "film's_change": {"furthest_move": "F by 2.80 Å", "move_over_0.5_Å": "1 F, 7 O, 1 Ga and 1 Zn", "bonds_broken": "6 Ga–O and 3 Zn–O", "bonds_made": "6 Ga–O and 1 Zn–O"}, "saddle": {"its_unstable_mode_moves_most": "Ga", "its_anions": [{"atom": "F", "its_metals_(and_how_many_O_each_has)": "Ga at 1.90 Å (4 O), Zn at 2.13 Å (3 O), Ga at 2.24 Å (4 O)", "Bader_charge_e": -0.8}], "moving_O's_metals": "Ga at 1.85 Å (4 O), Zn at 2.00 Å (4 O), Zn at 2.04 Å (3 O)", "atoms_within_3.5_Å_of_the_moving_O_xyz": "O 0.00 0.00 0.00; Ga -1.60 0.66 -0.65; Zn 1.36 0.35 -1.43; Zn 0.45 -1.78 0.90; Ga 0.95 0.78 2.16; O 1.72 -0.83 1.93; F -1.20 -1.31 2.16; O -1.08 2.22 -1.47; O 2.50 -1.28 -0.84; O -2.66 1.08 0.83; O -0.68 1.17 2.89; Ga -2.32 0.20 2.39; O 0.65 0.97 -3.14; O -2.81 0.16 -1.90; O 1.89 2.26 1.72; O 3.03 1.33 -1.01; O -0.50 -3.41 0.47", "imaginary_wavenumber_cm⁻¹": 132}, "end": {"it_is": "a fluoride ion", "its_anions": [{"atom": "F", "its_metals_(and_how_many_O_each_has)": "Ga at 1.88 Å (4 O), Zn at 2.11 Å (3 O), Ga at 2.22 Å (4 O)", "Bader_charge_e": -0.79}]}, "end_over_the_start_eV": {"r²SCAN": 1.45, "HSE06": 1.5, "DD-PBE0": 1.53, "HISS": 1.65, "HSE06, relaxed": 1.49}, "barrier_eV": {"r²SCAN": 1.82, "HSE06": 1.88, "DD-PBE0": 1.94, "HISS": 2.08, "HSE06, relaxed": 1.88}, "barrier's_range_across_methods": {"eV": 0.26, "percent_of_their_mean": 14}, "zero-point_change_eV": -0.01, "rates": {"100 °C": {"prefactor_THz": 2.0, "log10_of_the_rate_per_second": {"r²SCAN": -12.2, "HSE06": -13.1, "DD-PBE0": -13.8, "HISS": -15.8, "HSE06, relaxed": -13.1}, "range_in_decades": 3.5}, "250 °C": {"prefactor_THz": 1.9, "log10_of_the_rate_per_second": {"r²SCAN": -5.2, "HSE06": -5.9, "DD-PBE0": -6.4, "HISS": -7.7, "HSE06, relaxed": -5.9}, "range_in_decades": 2.5}, "400 °C": {"prefactor_THz": 1.8, "log10_of_the_rate_per_second": {"r²SCAN": -1.3, "HSE06": -1.8, "DD-PBE0": -2.2, "HISS": -3.3, "HSE06, relaxed": -1.8}, "range_in_decades": 2.0}}}], "barriers_of_the_other_hops_that_were_found,_in_r²SCAN_at_the_lower_cutoff_eV": [1.98, 2.21, 2.38], "notes": ["While its hops were searched, it settled 0.12 eV under the first search's lowest form, in r²SCAN, and they start from there."]}], "note_on_the_runs": "A run of rough relaxations has up to four, with the time of all and the steps of the longest.", "run_times": ["rough r²SCAN relaxations of a search, in our DFT code, 12 runs (175 atoms): 114 to 1,188 s each on 4 vCPUs (AMD EPYC, AMD EPYC 9755, Intel Xeon).", "rough r²SCAN bands, with their saddles and descents, in our DFT code, 54 runs (175 atoms): 622 to 6,403 s each on 4 vCPUs (AMD EPYC, AMD EPYC 9755, Intel Xeon).", "r²SCAN saddle search and single point, in our DFT code, 2 runs (175 atoms): 352 to 461 s each on 8 vCPUs (Intel Xeon).", "single points in HSE06, DD-PBE0, HISS, with the search for lower states, in our DFT code, 4 runs (175 atoms): 38 to 47 s each on one H100.", "HSE06 saddle search and single point, in our DFT code, 2 runs (175 atoms): 27 to 31 s each on one H100.", "r²SCAN relaxation and single point, in our DFT code, 2 runs (175 atoms): 263 to 438 s each on 8 vCPUs (Intel Xeon).", "HSE06 relaxation and single point, in our DFT code, 2 runs (175 atoms): 20 to 24 s each on one H100.", "the whole cell's rough r²SCAN force constants, by finite differences, in our DFT code, 3 runs (175 atoms): 231 to 241 s each on one H100."]}